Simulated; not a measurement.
{"subject": "Diffusion of Si along the Σ13 (31-40)[0001] symmetric tilt boundary of Ru (hcp)", "series": ["Solutes and the host's own atoms diffusing along the Σ13 (31-40)[0001] symmetric tilt boundary of Ru (hcp), in which the moving element changes", "Diffusion of Si along grain boundaries of Ru (hcp), in which the boundary changes", "Diffusion of Si along the Σ13 (31-40)[0001] symmetric tilt boundary of metals, in which the host changes"], "method": "Plane-wave PAW r²SCAN, at a cutoff of 450 eV, with no spin–orbit coupling, zero-point energy, tunnelling or entropy. The periodic cell has 144 sites and one defect, 8.5 Å from its images. Its size is fixed, as are the atoms at its second boundary, 12.0 Å away. The perfect crystal's cell has 96 sites, and meshes that are about as dense. A learned potential proposed the defect's forms and the hops between them, some of several atoms at once, within about 4.5 Å of the boundary. An optimiser of ours then relaxed on r²SCAN's forces the forms that might be lowest, and the forms and saddles of the lowest routes, aiming at 0.03 eV/Å, on 5 k-points and with a Gaussian smearing of 0.25 eV. Those runs had no spin. It passed by those of the host's hops that the potential, corrected by the case's DFT results, put about 0.3 eV or more under their route's top. Hops in which atoms pass from site to site in a ring round the cell were left out. Each relaxed hop was traced from end to end, in steps that move no atom by more than about 1 Å, so a short one may have no points but its ends and its top. No frequencies were calculated. Each energy is a single point on 30 k-points, with a search for lower electronic states, extrapolated from a smearing of 0.15 eV. There the program solves a few k-points and interpolates to the rest, and the search's trials take a coarser mesh. The other methods are such single points on r²SCAN's deciding structures, on 30 k-points, scaled to their own volume of Ru: PBEsol (360 eV, lengths × 0.9954) and RPBE (360 eV, lengths × 1.0116). Lengths, charges and moments are r²SCAN's. A route is a chain of hops that carries Si on without end, at least partly along the named direction, and its migration barrier is its highest point over that defect's lowest form. A guest and its vacancy or extra atom travel together, within about half the cell's width, so routes on which they part are left out. Each activation energy counts from the lowest state in its own cell, so where the boundary binds the mover it can have a higher one than the crystal and still carry more. An activation energy adds the cost of forming that defect from the lowest state of Si in the same cell, with the host's atoms taken from or given to the perfect crystal.", "known_errors": "In random cases without a gap, a second search, twice as hard and on another potential, changed the easiest direction's value by 0.03 eV on average (2% of the mean value), and by over 0.1 eV in 4 of 32, and the other direction's by 0.02 eV on average (1% of the mean value), and by over 0.1 eV in 3 of 32. In tests, mostly of metals' grain boundaries, a new search in a cell of about twice the area changed the easiest direction's value by 0.15 eV on average (8% of the mean value), and by over 0.1 eV in 7 of 12, and the other direction's by 0.13 eV on average (6% of the mean value), and by over 0.1 eV in 3 of 11. One ordered boundary or interface at 0 K isn't a real one, which is more disordered and has many routes.", "lab_check": "This sort missed its lab check, of activation energies in metals. Differences between guests in one metal were off by 0.41 eV, or 148% of their measured size. Differences between metals' self-diffusion were off by 0.50 eV, or 54% of their measured size. Most guests' measurements are of the triple product, which includes segregation, and were compared with the route's top over the guest in the perfect crystal. The median of three of our higher-energy boundaries stood for a polycrystal. Each was taken in its easiest direction, though a real polycrystal needs the harder ones too.", "clean_boundary": {"method": "r²SCAN", "crystal": "hcp", "sigma": 13, "disorientation_deg": 27.8, "work_of_separation_J_m2": 5.06, "roomiest_hole_radius_A": 1.99, "roomiest_hole_radius_in_the_bulk_A": 1.89, "repeat_in_coincidence_cells": 1, "found_by": "A search of 13,219 trials on interatomic potentials, ranked by the learned PET-MAD, varied the grains' slide, the boundary's number of atoms and its repeat, at the crystal's composition. r²SCAN relaxed the lowest candidates, and this is the lowest of those that ended soundly, or the simplest that ties with it."}, "in_the_perfect_crystal": [{"defect": "Si on a site", "searched": {"PET-MAD": {"starts": 5, "forms": 1}, "r²SCAN": {"forms": 1}}, "forms": [{"form": "A", "Si": {"neighbours_A": {"Ru": [2.64, 2.64, 2.64, 2.64, 2.64, 2.64, 2.71, 2.71, 2.71, 2.71, 2.71, 2.72]}, "next_atom_beyond_those_A": 3.78, "Voronoi_volume_A3": 13.5, "from_the_nearest_Ru_site_A": 0.0, "Bader_charge_e": 0.35}, "over_the_lowest_form_eV": {"r²SCAN": 0.0}}], "lowest_form_over_the_lowest_state_of_Si_here_eV": {"r²SCAN": 0.0, "PBEsol": 0.0, "RPBE": 0.0}}, {"defect": "Si in place of Ru, with one Ru vacancy", "searched": {"PET-MAD": {"starts": 40, "forms": 11, "paths": 30}, "r²SCAN": {"forms": 4, "paths": 2, "further_tops_looked_at": 1}}, "forms": [{"form": "A", "Si": {"neighbours_A": {"Ru": [2.61, 2.61, 2.66, 2.66, 2.66, 2.66, 2.66, 2.7, 2.7, 2.73, 2.73]}, "next_atom_beyond_those_A": 3.77, "Voronoi_volume_A3": 14.5, "from_the_nearest_Ru_site_A": 0.02, "Bader_charge_e": 0.31}, "emptiest_Ru_site_before_it_was_emptied": {"neighbours_A": {"Ru": [2.64, 2.64, 2.64, 2.64, 2.64, 2.64, 2.7, 2.7, 2.7, 2.7, 2.7, 2.7]}, "next_atom_beyond_those_A": 3.78, "Voronoi_volume_A3": 13.5}, "nearest_atom_to_that_site_now_A": 2.6, "Si_to_that_A": 2.62, "over_the_lowest_form_eV": {"r²SCAN": 0.0}}, {"form": "B", "Si": {"neighbours_A": {"Ru": [2.63, 2.63, 2.63, 2.63, 2.64, 2.64, 2.66, 2.68, 2.73, 2.74, 2.75]}, "next_atom_beyond_those_A": 3.75, "Voronoi_volume_A3": 14.5, "from_the_nearest_Ru_site_A": 0.04, "Bader_charge_e": 0.3}, "emptiest_Ru_site_before_it_was_emptied": {"neighbours_A": {"Ru": [2.64, 2.64, 2.64, 2.64, 2.64, 2.64, 2.7, 2.7, 2.7, 2.7, 2.7, 2.7]}, "next_atom_beyond_those_A": 3.78, "Voronoi_volume_A3": 13.5}, "nearest_atom_to_that_site_now_A": 2.61, "Si_to_that_A": 2.71, "over_the_lowest_form_eV": {"r²SCAN": 0.09}}], "lowest_form_over_the_lowest_state_of_Si_here_eV": {"r²SCAN": 2.53, "PBEsol": 2.74, "RPBE": 2.38}, "main_hops": [{"hop": 1, "between_forms": ["A", "A"], "atoms_that_move_A": [["Si", 2.6]], "Si_at_the_top": {"neighbours_A": {"Ru": [2.37, 2.37, 2.37, 2.37]}, "next_atom_beyond_those_A": 2.99, "Voronoi_volume_A3": 16.8, "Bader_charge_e": 0.76}, "top_over_its_two_ends_eV": {"r²SCAN": [0.66, 0.66]}, "top_over_the_lowest_form_eV": {"r²SCAN": 0.66}}, {"hop": 2, "between_forms": ["A", "B"], "atoms_that_move_A": [["Ru", 2.58]], "Ru_at_the_top": {"neighbours_A": {"Si": [2.35], "Ru": [2.42, 2.5, 2.63, 2.79, 2.83]}, "next_atom_beyond_those_A": 3.06, "Voronoi_volume_A3": 17.2, "Bader_charge_e": -0.17}, "top_over_its_two_ends_eV": {"r²SCAN": [1.79, 1.7]}, "top_over_the_lowest_form_eV": {"r²SCAN": 1.79}}], "lowest_route_in_any_direction": {"hops_in_a_repeat": 6, "repeat_A": 4.26, "highest_hop": 2, "migration_barrier_eV": {"r²SCAN": 1.79, "PBEsol": 1.88, "RPBE": 1.64}}}, {"defect": "Si as an interstitial, or on a site beside an interstitial Ru atom", "not_calculated": "The learned potential put this defect's forms, and any routes that it found, over 1 eV above another's."}], "at_the_boundary": [{"defect": "Si on a site", "searched": {"PET-MAD": {"starts": 29, "forms": 13}, "r²SCAN": {"forms": 2}}, "forms": [{"form": "A", "Si": {"height_A": 0.64, "neighbours_A": {"Ru": [2.38, 2.46, 2.48, 2.54, 2.54, 2.55, 2.58, 2.58, 2.64]}, "next_atom_beyond_those_A": 3.43, "Voronoi_volume_A3": 13.2, "from_the_nearest_Ru_site_A": 0.3, "Bader_charge_e": 0.52}, "over_the_lowest_form_eV": {"r²SCAN": 0.0}}], "lowest_form_over_the_lowest_state_of_Si_here_eV": {"r²SCAN": 0.0, "PBEsol": 0.0, "RPBE": 0.0}}, {"defect": "Si in place of Ru, with one Ru vacancy", "searched": {"PET-MAD": {"starts": 292, "forms": 276, "paths": 513}, "r²SCAN": {"forms": 13, "paths": 10, "further_tops_looked_at": 13}}, "forms": [{"form": "A", "Si": {"height_A": 0.65, "neighbours_A": {"Ru": [2.34, 2.41, 2.48, 2.51, 2.52, 2.52, 2.56, 2.57, 2.63]}, "next_atom_beyond_those_A": 3.4, "Voronoi_volume_A3": 12.8, "from_the_nearest_Ru_site_A": 0.25, "Bader_charge_e": 0.62}, "emptiest_Ru_site_before_it_was_emptied": {"height_A": 0.56, "neighbours_A": {"Ru": [2.4, 2.46, 2.55, 2.61, 2.61, 2.64, 2.64, 2.64, 2.83, 3.13, 3.13]}, "next_atom_beyond_those_A": 3.53, "Voronoi_volume_A3": 13.9}, "nearest_atom_to_that_site_now_A": 2.16, "Si_to_that_A": 4.27, "over_the_lowest_form_eV": {"r²SCAN": 0.0}}, {"form": "B", "Si": {"height_A": 2.09, "neighbours_A": {"Ru": [2.41, 2.45, 2.46, 2.51, 2.55, 2.63, 2.67, 2.7, 2.82, 2.87]}, "next_atom_beyond_those_A": 3.44, "Voronoi_volume_A3": 13.8, "from_the_nearest_Ru_site_A": 0.21, "Bader_charge_e": 0.52}, "emptiest_Ru_site_before_it_was_emptied": {"height_A": 0.56, "neighbours_A": {"Ru": [2.4, 2.46, 2.55, 2.61, 2.61, 2.64, 2.64, 2.64, 2.83, 3.13, 3.13]}, "next_atom_beyond_those_A": 3.53, "Voronoi_volume_A3": 13.9}, "nearest_atom_to_that_site_now_A": 2.17, "Si_to_that_A": 2.62, "over_the_lowest_form_eV": {"r²SCAN": 0.91}}, {"form": "C", "Si": {"height_A": 0.63, "neighbours_A": {"Ru": [2.37, 2.49, 2.5, 2.53, 2.53, 2.6, 2.6, 2.68]}, "next_atom_beyond_those_A": 3.36, "Voronoi_volume_A3": 15.8, "from_the_nearest_Ru_site_A": 0.22, "Bader_charge_e": 0.49}, "emptiest_Ru_site_before_it_was_emptied": {"height_A": 0.87, "neighbours_A": {"Ru": [2.46, 2.61, 2.61, 2.7, 2.7, 2.81, 2.82, 2.83, 2.84, 2.92, 2.92, 3.11]}, "next_atom_beyond_those_A": 3.49, "Voronoi_volume_A3": 14.9}, "nearest_atom_to_that_site_now_A": 2.57, "Si_to_that_A": 2.66, "over_the_lowest_form_eV": {"r²SCAN": 0.97}}, {"form": "D", "Si": {"height_A": 0.68, "neighbours_A": {"Ru": [2.39, 2.41, 2.43, 2.45, 2.53, 2.58, 2.67, 2.69]}, "next_atom_beyond_those_A": 3.34, "Voronoi_volume_A3": 14.5, "from_the_nearest_Ru_site_A": 0.3, "Bader_charge_e": 0.55}, "emptiest_Ru_site_before_it_was_emptied": {"height_A": 1.96, "neighbours_A": {"Ru": [2.6, 2.61, 2.61, 2.63, 2.63, 2.66, 2.66, 2.66, 2.66, 2.68, 2.81]}, "next_atom_beyond_those_A": 3.68, "Voronoi_volume_A3": 13.8}, "nearest_atom_to_that_site_now_A": 2.2, "Si_to_that_A": 2.43, "over_the_lowest_form_eV": {"r²SCAN": 1.02}}, {"form": "E", "Si": {"height_A": 0.6, "neighbours_A": {"Ru": [2.62, 2.62, 2.73, 2.73, 2.75, 2.75, 2.8, 2.89, 2.9, 3.01, 3.15, 3.21]}, "next_atom_beyond_those_A": 3.69, "Voronoi_volume_A3": 16.8, "from_the_nearest_Ru_site_A": 0.41, "Bader_charge_e": 0.22}, "emptiest_Ru_site_before_it_was_emptied": {"height_A": 0.56, "neighbours_A": {"Ru": [2.4, 2.46, 2.55, 2.61, 2.61, 2.64, 2.64, 2.64, 2.83, 3.13, 3.13]}, "next_atom_beyond_those_A": 3.53, "Voronoi_volume_A3": 13.9}, "nearest_atom_to_that_site_now_A": 2.13, "Si_to_that_A": 2.13, "over_the_lowest_form_eV": {"r²SCAN": 1.52}}, {"form": "F", "Si": {"height_A": 0.63, "neighbours_A": {"Ru": [2.39, 2.58, 2.58, 2.68, 2.74, 2.74, 2.79, 2.79, 2.8, 2.9, 2.98, 3.01]}, "next_atom_beyond_those_A": 3.8, "Voronoi_volume_A3": 14.4, "from_the_nearest_Ru_site_A": 0.24, "Bader_charge_e": 0.36}, "emptiest_Ru_site_before_it_was_emptied": {"height_A": 1.82, "neighbours_A": {"Ru": [2.4, 2.58, 2.59, 2.59, 2.61, 2.62, 2.69, 2.69, 2.72, 2.72, 2.82]}, "next_atom_beyond_those_A": 3.49, "Voronoi_volume_A3": 13.3}, "nearest_atom_to_that_site_now_A": 2.16, "Si_to_that_A": 3.35, "over_the_lowest_form_eV": {"r²SCAN": 1.64}}], "lowest_form_over_the_lowest_state_of_Si_here_eV": {"r²SCAN": 1.13, "PBEsol": 1.23, "RPBE": 1.06}, "main_hops": [{"hop": 1, "between_forms": ["B", "D"], "atoms_that_move_A": [["Si", 2.42]], "Si_at_the_top": {"height_A": 1.42, "neighbours_A": {"Ru": [2.33, 2.34, 2.45, 2.48, 2.52]}, "next_atom_beyond_those_A": 2.96, "Voronoi_volume_A3": 15.6, "Bader_charge_e": 0.73}, "top_over_its_two_ends_eV": {"r²SCAN": [0.56, 0.45]}, "top_over_the_lowest_form_eV": {"r²SCAN": 1.47}}, {"hop": 2, "between_forms": ["B", "one that isn't listed"], "atoms_that_move_A": [["Ru", 1.69]], "Ru_at_the_top": {"height_A": 0.04, "neighbours_A": {"Si": [2.39], "Ru": [2.44, 2.47, 2.48]}, "next_atom_beyond_those_A": 2.78, "Voronoi_volume_A3": 15.9, "Bader_charge_e": -0.08}, "top_over_the_lowest_form_eV": {"r²SCAN": 1.47}}, {"hop": 3, "between_forms": ["C", "E"], "atoms_that_move_A": [["Si", 2.35]], "Si_at_the_top": {"height_A": 0.6, "neighbours_A": {"Ru": [2.6, 2.6, 2.62, 2.69, 2.74, 2.75, 2.95, 2.98, 3.0]}, "next_atom_beyond_those_A": 3.27, "Voronoi_volume_A3": 17.2, "Bader_charge_e": 0.25}, "top_over_its_two_ends_eV": {"r²SCAN": [0.56, 0.01]}, "top_over_the_lowest_form_eV": {"r²SCAN": 1.53}}, {"hop": 4, "between_forms": ["D", "A"], "atoms_that_move_A": [["Ru", 2.09]], "Ru_at_the_top": {"height_A": 1.08, "neighbours_A": {"Ru": [2.31, 2.44, 2.6, 2.6, 2.63, 2.88, 2.96], "Si": [2.87]}, "next_atom_beyond_those_A": 3.26, "Voronoi_volume_A3": 16.3, "Bader_charge_e": 0.05}, "top_over_its_two_ends_eV": {"r²SCAN": [0.55, 1.57]}, "top_over_the_lowest_form_eV": {"r²SCAN": 1.57}}, {"hop": 5, "between_forms": ["E", "F"], "atoms_that_move_A": [["Ru", 1.94]], "Ru_at_the_top": {"height_A": 0.61, "neighbours_A": {"Si": [2.4], "Ru": [2.55, 2.62, 2.62, 2.66, 2.66, 2.91]}, "next_atom_beyond_those_A": 3.33, "Voronoi_volume_A3": 16.9, "Bader_charge_e": -0.18, "moment_muB": 0.69}, "top_over_its_two_ends_eV": {"r²SCAN": [1.05, 0.94]}, "top_over_the_lowest_form_eV": {"r²SCAN": 2.57}}], "lowest_route_along_[0001]": {"hops_in_a_repeat": 10, "repeat_A": {"[0001]": 4.26, "[5-720]": 0.0}, "highest_hop": 4, "migration_barrier_eV": {"r²SCAN": 1.57, "PBEsol": 1.63, "RPBE": 1.46}}, "lowest_route_along_[5-720]": {"hops_in_a_repeat": 22, "repeat_A": {"[0001]": 0.0, "[5-720]": 9.75}, "highest_hop": 5, "migration_barrier_eV": {"r²SCAN": 2.57, "PBEsol": 2.58, "RPBE": 2.37}}}, {"defect": "Si as an interstitial, or on a site beside an interstitial Ru atom", "searched": {"PET-MAD": {"starts": 166, "forms": 55, "paths": 763}, "r²SCAN": {"forms": 6, "paths": 4, "further_tops_looked_at": 34}}, "forms": [{"form": "A", "Si": {"height_A": 0.66, "neighbours_A": {"Ru": [2.19, 2.25, 2.29, 2.44, 2.5, 2.5, 2.53, 2.54, 2.81]}, "next_atom_beyond_those_A": 3.25, "Voronoi_volume_A3": 11.4, "from_the_nearest_Ru_site_A": 1.76, "Bader_charge_e": 1.14}, "over_the_lowest_form_eV": {"r²SCAN": 0.0}}, {"form": "B", "Si": {"height_A": 0.62, "neighbours_A": {"Ru": [2.37, 2.39, 2.43, 2.45, 2.46, 2.5, 2.64, 2.69, 2.71]}, "next_atom_beyond_those_A": 3.14, "Voronoi_volume_A3": 12.9, "from_the_nearest_Ru_site_A": 0.6, "Bader_charge_e": 0.67}, "Ru_atom_farthest_off_a_site": {"height_A": 0.52, "neighbours_A": {"Ru": [2.25, 2.39, 2.44, 2.45, 2.55, 2.81, 2.81, 2.93, 2.94, 2.97], "Si": [2.39]}, "next_atom_beyond_those_A": 3.66, "Voronoi_volume_A3": 12.5, "from_the_nearest_Ru_site_A": 1.71}, "Si_to_that_A": 2.39, "host_atoms_well_off_their_sites": 1, "over_the_lowest_form_eV": {"r²SCAN": 1.09}}, {"form": "C", "Si": {"height_A": 0.68, "neighbours_A": {"Ru": [2.2, 2.21, 2.22, 2.39, 2.51]}, "next_atom_beyond_those_A": 2.76, "Voronoi_volume_A3": 12.9, "from_the_nearest_Ru_site_A": 1.39, "Bader_charge_e": 1.51}, "host_atoms_well_off_their_sites": 1, "over_the_lowest_form_eV": {"r²SCAN": 1.38}}], "lowest_form_over_the_lowest_state_of_Si_here_eV": {"r²SCAN": 1.32, "PBEsol": 1.38, "RPBE": 1.2}, "main_hops": [{"hop": 1, "between_forms": ["A", "B"], "atoms_that_move_A": [["Si", 2.59], ["Ru", 1.98]], "Si_at_the_top": {"height_A": 0.59, "neighbours_A": {"Ru": [2.27, 2.3, 2.34, 2.36, 2.4, 2.56, 2.63, 2.64]}, "next_atom_beyond_those_A": 3.33, "Voronoi_volume_A3": 12.7, "Bader_charge_e": 1.05}, "top_over_its_two_ends_eV": {"r²SCAN": [1.61, 0.52]}, "top_over_the_lowest_form_eV": {"r²SCAN": 1.61}}, {"hop": 2, "between_forms": ["B", "C"], "atoms_that_move_A": [["Si", 2.5], ["Ru", 1.96], ["Ru", 0.87]], "Si_at_the_top": {"height_A": 0.6, "neighbours_A": {"Ru": [2.12, 2.13, 2.29, 2.42, 2.45]}, "next_atom_beyond_those_A": 2.67, "Voronoi_volume_A3": 11.7, "Bader_charge_e": 1.41}, "top_over_its_two_ends_eV": {"r²SCAN": [1.03, 0.74]}, "top_over_the_lowest_form_eV": {"r²SCAN": 2.12}}], "lowest_route_along_[0001]": {"hops_in_a_repeat": 4, "repeat_A": {"[0001]": 4.26, "[5-720]": 0.0}, "highest_hop": 1, "migration_barrier_eV": {"r²SCAN": 1.61, "PBEsol": 1.74, "RPBE": 1.54}}, "lowest_route_along_[5-720]": {"hops_in_a_repeat": 6, "repeat_A": {"[0001]": 8.53, "[5-720]": 9.75}, "highest_hop": 2, "migration_barrier_eV": {"r²SCAN": 2.12, "PBEsol": 2.25, "RPBE": 2.0}}}], "result": {"in the perfect crystal": {"carried_in_r²SCAN_by": "Si in place of Ru, with one Ru vacancy", "activation_energy_eV": {"r²SCAN": 4.32, "PBEsol": 4.62, "RPBE": 4.01}}, "along [0001]": {"carried_in_r²SCAN_by": "Si in place of Ru, with one Ru vacancy", "activation_energy_eV": {"r²SCAN": 2.7, "PBEsol": 2.86, "RPBE": 2.52}}, "along [5-720]": {"carried_in_r²SCAN_by": "Si as an interstitial, or on a site beside an interstitial Ru atom", "activation_energy_eV": {"r²SCAN": 3.45, "PBEsol": 3.63, "RPBE": 3.2}}, "segregation_energy_eV_negative_if_bound": {"r²SCAN": -1.45, "PBEsol": -1.47, "RPBE": -1.36}, "easiest_top_over_the_lowest_state_in_the_perfect_crystal_eV": {"r²SCAN": 1.25, "PBEsol": 1.4, "RPBE": 1.16}, "easiest_direction_less_the_perfect_crystal_eV": {"r²SCAN": -1.62, "PBEsol": -1.76, "RPBE": -1.49}, "agreement": "The methods agree on the sign. In r²SCAN, PBEsol and RPBE the activation energy is lower along the boundary. They span 0.27 eV, or 15% of the largest.", "with_the_segregation_energy_counted": {"about": "That difference plus the segregation energy is the change in the activation energy of the flux of Si, while it's dilute and in equilibrium with the perfect crystal. A strongly bound one soon fills its sites, and then gains less.", "easiest_direction_less_the_perfect_crystal_eV": {"r²SCAN": -3.07, "PBEsol": -3.23, "RPBE": -2.86}, "agreement": "The methods agree on the sign. In r²SCAN, PBEsol and RPBE that flux has a lower activation energy along the boundary. They span 0.37 eV, or 11% of the largest."}, "log10_rates": {"about": "The common logarithm of (kT/h) exp(−E/kT), per second, with that activation energy as E. The prefactor is assumed, and entropies and correlation are left out, so it may be off by a few powers of ten.", "at_100_C": {"easiest direction": {"r²SCAN": -23.6, "PBEsol": -25.7, "RPBE": -21.1, "spread": 4.6}, "perfect crystal": {"r²SCAN": -45.5, "PBEsol": -49.5, "RPBE": -41.3, "spread": 8.2}}, "at_400_C": {"easiest direction": {"r²SCAN": -7.1, "PBEsol": -8.3, "RPBE": -5.7, "spread": 2.6}, "perfect crystal": {"r²SCAN": -19.2, "PBEsol": -21.4, "RPBE": -16.9, "spread": 4.5}}}}, "structures": {"of": "Si in place of Ru, with one Ru vacancy, at the boundary, relaxed in r²SCAN", "cell_A": [[8.5247, 0.0, 0.0], [4.2623, 9.7498, 0.0], [0.0, 0.0, 23.9904]], "boundary_at_z_A": 12.0, "symbols": "Ru Ru Ru Ru Ru Ru Ru Ru Ru Ru Ru Ru Ru Ru Ru Ru Ru Ru Ru Ru Ru Ru Ru Ru Ru Ru Ru Ru Ru Ru Ru Ru Ru Ru Ru Ru Ru Ru Ru Ru Ru Ru Ru Ru Ru Ru Ru Ru Ru Ru Ru Ru Ru Ru Ru Ru Ru Ru Ru Ru Ru Ru Ru Ru Ru Ru Ru Ru Ru Ru Ru Ru Ru Ru Ru Ru Ru Ru Ru Ru Ru Ru Ru Ru Ru Ru Ru Ru Ru Ru Ru Ru Ru Ru Ru Ru Ru Ru Ru Ru Ru Ru Ru Ru Ru Ru Ru Ru Ru Ru Ru Ru Ru Ru Ru Ru Ru Ru Ru Ru Ru Ru Ru Ru Ru Ru Ru Ru Ru Ru Ru Ru Ru Ru Ru Ru Ru Ru Ru Ru Ru Ru Si", "lowest_form_A": [[3.2, 2.25, 0.56], [1.07, 8.08, 0.67], [3.2, 9.56, 0.87], [1.07, 5.43, 0.98], [3.2, 6.9, 1.82], [1.07, 2.8, 1.96], [1.07, 7.67, 22.03], [3.2, 2.03, 22.17], [1.07, 0.56, 23.01], [3.2, 4.69, 23.12], [1.07, 3.2, 23.32], [3.2, 7.13, 23.43], [7.46, 2.25, 0.56], [5.33, 8.08, 0.67], [7.46, 9.56, 0.87], [5.33, 5.43, 0.98], [7.46, 6.9, 1.82], [5.33, 2.8, 1.96], [5.33, 7.67, 22.03], [7.46, 2.03, 22.17], [5.33, 0.56, 23.01], [7.46, 4.69, 23.12], [5.33, 3.2, 23.32], [7.46, 7.13, 23.43], [3.2, 4.31, 2.24], [1.07, 0.18, 2.5], [3.2, 1.62, 3.05], [1.07, 7.26, 3.26], [3.2, 8.77, 3.6], [1.07, 4.65, 3.78], [3.2, 6.12, 4.35], [1.07, 2.01, 4.56], [3.2, 3.52, 4.9], [1.07, 9.15, 5.11], [3.19, 0.88, 5.66], [1.07, 6.5, 5.86], [3.2, 8.02, 6.21], [1.07, 3.89, 6.43], [3.2, 5.37, 6.96], [1.07, 1.26, 7.2], [3.2, 2.76, 7.52], [1.07, 8.44, 7.73], [3.2, 0.14, 8.28], [1.07, 5.71, 8.48], [3.2, 7.26, 8.79], [1.07, 3.17, 9.06], [3.22, 4.59, 9.6], [1.07, 0.42, 9.82], [3.26, 2.0, 10.16], [1.07, 7.59, 10.18], [3.16, 9.05, 11.1], [1.07, 4.9, 11.33], [3.22, 6.46, 11.34], [1.07, 7.51, 12.53], [3.26, 1.74, 12.52], [1.07, 0.22, 12.83], [3.22, 4.41, 13.03], [1.07, 2.96, 13.61], [3.2, 7.02, 13.94], [1.07, 5.5, 14.19], [3.2, 9.62, 14.44], [1.07, 8.18, 15.0], [3.2, 2.52, 15.12], [1.07, 1.03, 15.48], [3.2, 5.11, 15.71], [1.07, 3.62, 16.24], [3.2, 7.75, 16.49], [1.07, 6.24, 16.84], [3.2, 0.62, 17.02], [1.07, 8.87, 17.58], [3.2, 3.23, 17.75], [1.07, 1.72, 18.13], [3.2, 5.84, 18.35], [1.07, 4.34, 18.87], [3.2, 8.46, 19.11], [1.07, 6.96, 19.44], [3.2, 1.31, 19.64], [1.07, 9.58, 20.23], [3.2, 3.93, 20.38], [1.07, 2.43, 20.73], [3.2, 6.53, 20.93], [1.07, 5.07, 21.49], [3.2, 9.2, 21.76], [7.46, 4.31, 2.24], [5.33, 0.18, 2.5], [7.46, 1.62, 3.05], [5.33, 7.26, 3.26], [7.46, 8.77, 3.6], [5.33, 4.66, 3.78], [7.46, 6.12, 4.35], [5.33, 2.01, 4.56], [7.46, 3.52, 4.9], [5.33, 9.15, 5.11], [7.46, 0.88, 5.66], [5.33, 6.5, 5.86], [7.46, 8.02, 6.21], [5.33, 3.88, 6.45], [7.46, 5.37, 6.96], [5.33, 1.26, 7.19], [7.46, 2.76, 7.52], [5.33, 8.42, 7.71], [7.46, 0.14, 8.28], [5.33, 5.72, 8.47], [7.46, 7.26, 8.79], [5.33, 3.15, 9.07], [7.44, 4.59, 9.6], [5.33, 0.45, 9.85], [7.4, 2.0, 10.17], [5.33, 7.61, 10.18], [7.5, 9.05, 11.1], [5.33, 4.83, 11.33], [7.44, 6.46, 11.34], [5.33, 7.51, 12.54], [7.41, 1.74, 12.52], [5.33, 0.25, 12.81], [7.44, 4.41, 13.02], [5.33, 2.94, 13.57], [7.46, 7.02, 13.94], [5.33, 5.49, 14.2], [7.46, 9.62, 14.44], [5.33, 8.18, 15.01], [7.46, 2.52, 15.12], [5.33, 1.02, 15.48], [7.46, 5.11, 15.71], [5.33, 3.61, 16.2], [7.46, 7.75, 16.49], [5.33, 6.23, 16.83], [7.46, 0.62, 17.02], [5.33, 8.87, 17.58], [7.46, 3.23, 17.75], [5.33, 1.72, 18.12], [7.46, 5.84, 18.35], [5.33, 4.34, 18.87], [7.46, 8.46, 19.11], [5.33, 6.96, 19.44], [7.46, 1.31, 19.64], [5.33, 9.58, 20.23], [7.46, 3.93, 20.38], [5.33, 2.43, 20.73], [7.46, 6.53, 20.93], [5.33, 5.07, 21.49], [7.46, 9.19, 21.76], [1.07, 2.39, 11.34]], "top_of_the_easiest_route_A": [[3.2, 2.25, 0.56], [1.07, 8.08, 0.67], [3.2, 9.56, 0.87], [1.07, 5.43, 0.98], [3.2, 6.9, 1.82], [1.07, 2.8, 1.96], [1.07, 7.67, 22.03], [3.2, 2.03, 22.17], [1.07, 0.56, 23.01], [3.2, 4.69, 23.12], [1.07, 3.2, 23.32], [3.2, 7.13, 23.43], [7.46, 2.25, 0.56], [5.33, 8.08, 0.67], [7.46, 9.56, 0.87], [5.33, 5.43, 0.98], [7.46, 6.9, 1.82], [5.33, 2.8, 1.96], [5.33, 7.67, 22.03], [7.46, 2.03, 22.17], [5.33, 0.56, 23.01], [7.46, 4.69, 23.12], [5.33, 3.2, 23.32], [7.46, 7.13, 23.43], [3.2, 4.31, 2.24], [1.07, 0.18, 2.5], [3.21, 1.63, 3.05], [1.07, 7.27, 3.25], [3.21, 8.78, 3.59], [1.08, 4.66, 3.77], [3.21, 6.14, 4.34], [1.08, 2.03, 4.55], [3.21, 3.53, 4.91], [1.08, 9.17, 5.1], [3.21, 0.9, 5.66], [1.08, 6.53, 5.85], [3.21, 8.05, 6.21], [1.08, 3.91, 6.41], [3.21, 5.38, 6.94], [1.1, 1.28, 7.21], [3.22, 2.79, 7.51], [1.08, 8.45, 7.72], [3.21, 0.16, 8.29], [1.09, 5.74, 8.45], [3.21, 7.27, 8.78], [1.06, 3.17, 9.06], [3.24, 4.63, 9.56], [1.06, 0.47, 9.81], [1.07, 7.62, 10.18], [3.16, 9.06, 11.03], [1.09, 4.88, 11.33], [3.19, 6.48, 11.34], [1.07, 7.5, 12.54], [3.08, 1.58, 12.72], [0.98, 0.14, 12.85], [3.2, 4.38, 13.05], [1.0, 2.95, 13.61], [3.18, 6.97, 13.95], [1.04, 5.46, 14.2], [3.17, 9.59, 14.47], [1.06, 8.14, 15.02], [3.17, 2.5, 15.13], [1.03, 1.0, 15.5], [3.18, 5.08, 15.72], [1.05, 3.59, 16.24], [3.18, 7.73, 16.5], [1.05, 6.21, 16.85], [3.18, 0.59, 17.03], [1.05, 8.85, 17.59], [3.18, 3.21, 17.77], [1.05, 1.7, 18.13], [3.18, 5.82, 18.36], [1.05, 4.33, 18.87], [3.19, 8.45, 19.11], [1.06, 6.95, 19.44], [3.19, 1.3, 19.65], [1.06, 9.57, 20.23], [3.19, 3.92, 20.39], [1.06, 2.42, 20.74], [3.19, 6.52, 20.94], [1.06, 5.07, 21.49], [3.19, 9.19, 21.76], [7.46, 4.31, 2.24], [5.33, 0.18, 2.5], [7.47, 1.62, 3.05], [5.34, 7.27, 3.25], [7.47, 8.78, 3.6], [5.34, 4.67, 3.76], [7.47, 6.14, 4.34], [5.34, 2.03, 4.56], [7.48, 3.54, 4.89], [5.34, 9.17, 5.1], [7.48, 0.9, 5.66], [5.34, 6.53, 5.85], [7.48, 8.07, 6.24], [5.35, 3.91, 6.4], [7.49, 5.38, 6.94], [5.34, 1.29, 7.19], [7.51, 2.78, 7.47], [5.33, 8.44, 7.71], [7.46, 0.16, 8.29], [5.36, 5.77, 8.43], [7.47, 7.29, 8.78], [5.45, 3.23, 8.96], [7.51, 4.64, 9.57], [5.33, 0.52, 9.85], [7.44, 2.06, 10.18], [5.34, 7.61, 10.18], [7.48, 9.06, 11.02], [5.28, 4.86, 11.32], [7.47, 6.48, 11.34], [4.14, 2.57, 10.92], [5.33, 7.46, 12.54], [7.43, 1.72, 12.48], [5.32, 0.2, 12.82], [7.42, 4.4, 13.01], [5.32, 2.9, 13.52], [7.45, 6.98, 13.96], [5.32, 5.46, 14.21], [7.44, 9.54, 14.5], [5.3, 8.14, 15.02], [7.43, 2.49, 15.12], [5.3, 1.0, 15.48], [7.44, 5.08, 15.72], [5.31, 3.59, 16.21], [7.44, 7.72, 16.51], [5.31, 6.2, 16.84], [7.44, 0.6, 17.02], [5.31, 8.85, 17.59], [7.44, 3.21, 17.76], [5.31, 1.7, 18.13], [7.45, 5.82, 18.36], [5.32, 4.33, 18.87], [7.45, 8.45, 19.11], [5.32, 6.95, 19.44], [7.45, 1.3, 19.64], [5.32, 9.57, 20.23], [7.45, 3.92, 20.38], [5.32, 2.42, 20.73], [7.45, 6.52, 20.94], [5.32, 5.07, 21.49], [7.46, 9.19, 21.76], [1.3, 2.38, 11.29]]}, "run_times": ["search for forms and paths on the learned potential PET-MAD, 23 runs (95 to 145 atoms): 2 to 2,188 s each on 8 vCPUs (AMD EPYC, Intel Xeon).", "search for forms and paths on the learned potential PET-MAD, 2 runs (143 to 145 atoms): 1,889 to 3,751 s each on 16 vCPUs (AMD EPYC, Intel Xeon).", "force constants on the learned potential PET-MAD, from which DFT's optimiser starts, 15 runs (143 to 145 atoms): 41 to 197 s each on 8 vCPUs (AMD EPYC, Intel Xeon).", "r²SCAN relaxations of forms, paths and saddles in the DFT code, 22 runs (143 to 145 atoms): 17 to 173 s each on one H100.", "r²SCAN single point, with a search for lower electronic states, in the DFT code, 17 runs (143 to 145 atoms): 51 to 80 s each on one H100.", "PBEsol stresses of the perfect crystal, for its lattice, in the DFT code (2 atoms): 13 s on 16 vCPUs (AMD EPYC).", "PBEsol single point, with a search for lower electronic states, in the DFT code, 7 runs (143 to 145 atoms): 22 to 32 s each on one H100.", "RPBE stresses of the perfect crystal, for its lattice, in the DFT code (2 atoms): 13 s on 16 vCPUs (AMD EPYC).", "RPBE single point, with a search for lower electronic states, in the DFT code, 7 runs (143 to 145 atoms): 24 to 29 s each on one H100.", "r²SCAN single point, with a search for lower electronic states, in the DFT code (144 atoms): 60 s on one H200.", "PBEsol single point, with a search for lower electronic states, in the DFT code (144 atoms): 22 s on one H200.", "RPBE single point, with a search for lower electronic states, in the DFT code (144 atoms): 25 s on one H200.", "r²SCAN relaxations of forms, paths and saddles in the DFT code, 6 runs (95 to 96 atoms): 190 to 654 s each on 8 vCPUs (AMD EPYC 9755, Intel Xeon 6975P-C).", "r²SCAN single point, with a search for lower electronic states, in the DFT code, 6 runs (95 to 96 atoms): 676 to 1,198 s each on 8 vCPUs (AMD EPYC, AMD EPYC 9755, Intel Xeon 6975P-C).", "PBEsol single point, with a search for lower electronic states, in the DFT code, 4 runs (95 to 96 atoms): 238 to 404 s each on 8 vCPUs (AMD EPYC, AMD EPYC 9755).", "RPBE single point, with a search for lower electronic states, in the DFT code, 4 runs (95 to 96 atoms): 251 to 828 s each on 8 vCPUs (AMD EPYC, AMD EPYC 9755, Intel Xeon Platinum 8488C)."]}